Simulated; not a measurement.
{"film": "amorphous InGaZnO₄ of low density (5.24 g/cm³)", "defect": "one H in an oxygen vacancy", "series": "Single H atoms in oxygen vacancies in amorphous InGaZnO₄ of low density (5.24 g/cm³), from site to site", "method": "Plane-wave PAW DFT in our DFT code, at the one k-point (¼, ¼, ¼) and at the film's own fixed lattice. r²SCAN found the structures, with the middle of a smooth cutoff at 330 eV in the searches and then at 540 eV. HSE06, DD-PBE0 and HISS are single points at those structures, at 510 eV. DD-PBE0 has 1/ε∞ = 0.307 of exact exchange, by the film's calculated ε∞, and HISS is a double range-separated hybrid. An even number of electrons was relaxed without spin, and then tested for a lower magnetic state in r²SCAN, but in the hybrids only at saddles with a narrow gap. \"HSE06, relaxed\" is no single point, but has each structure converged again in HSE06. At each charge DFT relaxed starting structures about the site, and for a full shell that stayed there a learned potential proposed more. The lowest form at the site was taken, which needn't be the lowest in the cell. Where hops were searched, it then settled, step by step, into any lower minimum that it reaches with its electrons kept, either over less than 0.2 eV or, if that minimum is no hop away, by a way no higher than its lowest hop. Values are for the settled form unless they say otherwise. Only forms with the H on metal were searched, and a hydroxyl beside trapped electrons may lie lower. Further electrons count as the defect's if a metal within 4.2 Å of the H has a good share of them, so their trap may be a new bond beside it. Some starts at −1 moved metals or an O by 1 to 3 Å to make room for one, and how fast such a form arises is unknown. The learned potential followed up only the first round of those starts, and only where that gave a new or lower form. A hop moves an O or H by over 1.5 Å to another site, or changes what an H is bonded to. It keeps any trapped electrons at every minimum and saddle on its way, and in r²SCAN has a barrier back of at least 0.15 eV. Its barrier is r²SCAN's highest saddle over the start, with no zero-point energy or correction for images. Where it has several, those within 0.1 eV of that one were tested too, and some lower ones, as where its prefactor is large. Its rate adds the waiting time over any of them that lengthens the wait by a quarter or more in some method. An untested one may still be the slowest. A rate is along that one way, and counts no time in any minimum but the start. A hop's end may fall further. A single hop may be undone, so these aren't the activation energies of diffusion. Climbing-image nudged elastic bands (NEBs) ran towards the likeliest neighbouring minima. A saddle was sought at each hump, and any that converged was relaxed down both sides, until saddles, or NEBs with no hump, joined the two ends, or a few rounds had run. The lowest hops found are given, with each sort of end in turn. Rates are from harmonic transition-state theory with quantum modes and no thermal expansion, times Skodje and Truhlar's tunnelling factor for a parabolic barrier. A prefactor is one saddle's rate divided by exp(−barrier/kT), so it includes the zero-point energy, which the barrier leaves out. Every method's rate has r²SCAN's prefactor, in which any other mode within 15 cm⁻¹ of zero counts as 15. The modes are the whole cell's, at the lower cutoff. Structures and charges are r²SCAN's. In, Ga and Zn count as bonded to O within 2.65, 2.35 and 2.5 Å, and to H within 2.45, 2.2 and 2.25. A bond to O is broken or made if it passes that by 0.15 Å on both sides. Coordinates are in Å from the O, the vacant site, the H or the middle of two H.", "film's_making": "The film is modelled by 8 cubic, periodic and stoichiometric cells of 168 atoms, with no surface and no hydrogen of their own. A learned potential cooled each from a melt, at 10 K/ps from 1,900 to 700 K, in a swollen box that it then released, which left it less dense, with wider voids. r²SCAN relaxed the cells to zero pressure, though a cube keeps a shear stress of about 1 GPa, and aged them: it put a vacancy (neutral, and +2) or a proton at each O, or a hydride beside each metal atom, relaxed, undid that and relaxed again, and kept any form that was over 0.04 eV lower with no O–O or metal–metal bond. A wider search can still find lower ones. A sputtered or ALD film isn't made so, and its structure may differ.", "known_errors": "At 34 sites r²SCAN's search was repeated with twice the effort and another seed. Of their 50 lowest barriers, 37 stayed within 0.05 eV. The rest moved by a median of 24%, and three several-fold, mostly as the defect began in another form. At the full cutoff and with opposite finite differences, 12 hops' r²SCAN prefactors moved by 0.08 of a decade (root mean square; 20%), but the harmonic approximation itself wasn't tested. Converged again in cells eight times as large, in r²SCAN at the lower cutoff, 61 barriers moved by 0.10 eV (root mean square; 12% of their mean), and most where the defect rearranges the film widely. Nine more had saddles whose filled level lay over r²SCAN's conduction edge or within 0.3 eV of it, and at least four of those ionised. Even with their electrons kept at the defect, the nine fell by 25% on average (17% in HSE06 at those structures), and two by over 75%. At the same structures, 31 r²SCAN barriers differed in VASP by 0.05 eV (root mean square; 6%). Against the RPA at the same structures, 36 barriers of defects with H were on average 12% lower in r²SCAN, and 7 to 8% in HSE06 and DD-PBE0, while HISS's scattered by 12%. For 24 of bare vacancies, the root mean square difference was 5% in HSE06 and DD-PBE0, 10% in r²SCAN and 14% in HISS.", "lab_check": "We found no measured barrier or rate that is known to be this defect's, so these values are unchecked. Models of films' anneals and transistors' drift that were built on like calculations have missed their tests against measurements.", "cell": {"atoms": "In24 Ga24 Zn24 O96", "side_Å": 13.43, "film's_density_g/cm³": 5.24}, "site": "cell 1, site 128 (GaZn2), an O that was chosen at random, apart from its cell's others", "charges": [{"charge": "+1", "start": {"vacant_O_site_in_the_perfect_film": {"its_metals_(and_how_many_O_each_has)": "Ga at 1.82 Å (4 O), Zn at 1.87 Å (4 O), Zn at 1.88 Å (4 O)", "Bader_charge_e": -1.3, "electron's_potential_energy_over_the_mean_at_O_eV": 0.37}, "hydrogen_is": "H on metal", "hydrogen": [{"nearest_O_Å": 2.49, "its_metals": "Zn at 1.62 Å (3 O), Ga at 1.67 Å (3 O)", "Bader_charge_e": -0.46}]}, "search": "36 relaxations at neighbouring places, 24 NEBs and 30 saddles", "hops": [{"hop": "from H on metal to a hydroxyl", "saddles_on_the_way": 1, "H_moves_Å": [2.07], "film's_change": {"furthest_move": "Zn by 0.79 Å", "move_over_0.5_Å": "1 Zn", "bonds_broken": "1 Zn–O", "bonds_made": "1 Zn–O"}, "saddle": {"its_unstable_mode_moves_most": "H", "hydrogen": [{"nearest_O_Å": 1.421, "next_O_Å": 2.59, "between_those_O_Å": 3.02, "nearest_O's_metals": "Ga at 1.81 Å (4 O), In at 2.08 Å (5 O)", "its_metals": "Zn at 1.74 Å (3 O), Ga at 1.85 Å (3 O)", "Bader_charge_e": -0.06}], "atoms_within_3.5_Å_of_the_moving_H_xyz": "H 0.00 0.00 0.00; O -0.10 -0.46 1.34; Zn 0.70 -0.91 -1.30; Ga -0.38 1.56 -0.91; O -1.61 1.99 0.41; Ga 1.56 -0.39 2.06; In -1.62 0.72 2.13; O -0.11 -2.73 -1.10; O 1.05 2.70 -0.59; O 2.74 0.61 1.11; O 2.46 -1.61 -0.82; O -2.67 -1.81 -0.36; Ga -1.39 -2.97 0.25; O -0.96 1.90 -2.63", "imaginary_wavenumber_cm⁻¹": 1060}, "end": {"hydrogen_is": "a hydroxyl", "hydrogen": [{"nearest_O_Å": 0.995, "next_O_Å": 2.7, "between_those_O_Å": 3.06, "nearest_O's_metals": "Ga at 1.86 Å (4 O), In at 2.14 Å (5 O)", "Bader_charge_e": 0.51}], "trapped_electrons": {"of_the_highest_filled_level": "Zn with 3 O has 20% (and gains 0.56 e), Ga with 3 O has 17% (and gains 0.61 e)", "closest_of_those_metals": "Zn–Ga at 2.55 Å, against 3.17 in the perfect film"}}, "end_over_the_start_eV": {"r²SCAN": 0.46, "HSE06": 0.47, "DD-PBE0": 0.55, "HISS": 0.72, "HSE06, relaxed": 0.47}, "barrier_eV": {"r²SCAN": 0.96, "HSE06": 1.04, "DD-PBE0": 1.12, "HISS": 1.29, "HSE06, relaxed": 1.04}, "barrier's_range_across_methods": {"eV": 0.33, "percent_of_their_mean": 30}, "repeats": [{"method": "Exact exchange with RPA correlation in our DFT code, on r²SCAN's orbitals, with a screening cutoff of 200 eV and at the same k-point and structures. The program warns of so coarse a mesh, but in one InGaZnO₄ cell a 2×2×2 one moved a level and two barriers by under 0.01 eV (about 1% of a barrier).", "barrier_eV": 1.18}], "zero-point_change_eV": -0.08, "rates": {"100 °C": {"prefactor_THz": 100.0, "log10_of_the_rate_per_second": {"r²SCAN": 1.0, "HSE06": 0.0, "DD-PBE0": -1.2, "HISS": -3.5, "HSE06, relaxed": 0.0}, "range_in_decades": 4.5, "H's_rate_over_D's": 3.1}, "250 °C": {"prefactor_THz": 38.0, "log10_of_the_rate_per_second": {"r²SCAN": 4.3, "HSE06": 3.6, "DD-PBE0": 2.8, "HISS": 1.1, "HSE06, relaxed": 3.6}, "range_in_decades": 3.2, "H's_rate_over_D's": 2.1}, "400 °C": {"prefactor_THz": 26.0, "log10_of_the_rate_per_second": {"r²SCAN": 6.2, "HSE06": 5.6, "DD-PBE0": 5.0, "HISS": 3.7, "HSE06, relaxed": 5.7}, "range_in_decades": 2.5, "H's_rate_over_D's": 1.8}}}, {"hop": "H moves among the metals", "saddles_on_the_way": 1, "at_the_highest": "a rearrangement on the way", "H_moves_Å": [2.23], "film's_change": {"furthest_move": "O by 2.07 Å", "move_over_0.5_Å": "6 O, 2 Ga and 2 Zn", "bonds_broken": "2 In–O and 1 Zn–O", "bonds_made": "1 Ga–O and 2 Zn–O"}, "saddle": {"its_unstable_mode_moves_most": "O", "hydrogen": [{"nearest_O_Å": 2.527, "its_metals": "Zn at 1.72 Å (4 O), Zn at 1.83 Å (3 O)", "Bader_charge_e": -0.46}], "moving_O's_metals": "Ga at 1.78 Å (4 O), Zn at 1.91 Å (3 O), Zn at 2.35 Å (4 O)", "atoms_within_3.5_Å_of_the_moving_O_xyz": "O 0.00 0.00 0.00; Ga 0.87 0.97 1.21; Zn 0.87 -0.12 -1.69; Zn 1.72 -1.54 0.41; H 2.39 -0.42 -0.72; O 1.18 -0.68 2.43; O -0.08 1.79 2.52; O 2.35 1.95 0.92; O -1.63 -2.57 1.04; O 0.25 1.02 -3.07; O -3.29 -0.19 -0.38; O 1.08 -1.94 -2.49", "imaginary_wavenumber_cm⁻¹": 110}, "end": {"hydrogen_is": "H on metal", "hydrogen": [{"nearest_O_Å": 2.438, "its_metals": "Zn at 1.66 Å (4 O), In at 1.97 Å (5 O)", "Bader_charge_e": -0.43}]}, "end_over_the_start_eV": {"r²SCAN": 0.84, "HSE06": 0.82, "DD-PBE0": 0.8, "HISS": 0.91, "HSE06, relaxed": 0.81}, "barrier_eV": {"r²SCAN": 1.16, "HSE06": 1.14, "DD-PBE0": 1.16, "HISS": 1.3, "HSE06, relaxed": 1.13}, "barrier's_range_across_methods": {"eV": 0.17, "percent_of_their_mean": 14}, "zero-point_change_eV": -0.06, "rates": {"100 °C": {"prefactor_THz": 390.0, "log10_of_the_rate_per_second": {"r²SCAN": -1.1, "HSE06": -0.8, "DD-PBE0": -1.1, "HISS": -3.0, "HSE06, relaxed": -0.7}, "range_in_decades": 2.3, "H's_rate_over_D's": 1.3}, "250 °C": {"prefactor_THz": 280.0, "log10_of_the_rate_per_second": {"r²SCAN": 3.2, "HSE06": 3.5, "DD-PBE0": 3.2, "HISS": 1.9, "HSE06, relaxed": 3.6}, "range_in_decades": 1.6, "H's_rate_over_D's": 1.2}, "400 °C": {"prefactor_THz": 240.0, "log10_of_the_rate_per_second": {"r²SCAN": 5.7, "HSE06": 5.9, "DD-PBE0": 5.7, "HISS": 4.7, "HSE06, relaxed": 5.9}, "range_in_decades": 1.3, "H's_rate_over_D's": 1.1}}}, {"hop": "from H on metal to a hydroxyl", "saddles_on_the_way": 1, "H_moves_Å": [3.07], "film's_change": {"furthest_move": "Zn by 1.68 Å", "move_over_0.5_Å": "1 Zn and 4 O", "bonds_broken": "2 Zn–O", "bonds_made": "1 Ga–O and 1 Zn–O"}, "saddle": {"its_unstable_mode_moves_most": "H", "hydrogen": [{"nearest_O_Å": 1.361, "next_O_Å": 2.68, "between_those_O_Å": 3.0, "nearest_O's_metals": "Ga at 1.85 Å (4 O), Zn at 2.03 Å (4 O), Zn at 2.11 Å (4 O)", "its_metals": "Zn at 1.75 Å (3 O), Zn at 2.22 Å (4 O)", "Bader_charge_e": 0.09}], "atoms_within_3.5_Å_of_the_moving_H_xyz": "H 0.00 0.00 0.00; O -0.07 -0.64 -1.20; Zn 0.35 -0.47 1.65; Zn -0.13 1.41 -1.71; Ga -0.56 1.90 1.21; Zn -1.24 -2.15 -0.55; O -0.32 -2.35 1.25; Ga 1.53 -0.73 -2.13; O -1.13 2.46 -0.47; O 2.21 -1.21 1.74; O 1.81 1.19 -2.23; O 3.02 -0.98 -1.09", "imaginary_wavenumber_cm⁻¹": 1216}, "end": {"hydrogen_is": "a hydroxyl", "hydrogen": [{"nearest_O_Å": 0.984, "next_O_Å": 1.87, "between_those_O_Å": 2.78, "nearest_O's_metals": "Ga at 1.84 Å (4 O), Zn at 2.01 Å (4 O)", "Bader_charge_e": 0.63}], "trapped_electrons": {"of_the_highest_filled_level": "Zn with 3 O has 23% (and gains 0.47 e), Ga with 3 O has 23% (and gains 0.73 e)", "closest_of_those_metals": "Zn–Ga at 2.46 Å, against 3.17 in the perfect film"}}, "end_over_the_start_eV": {"r²SCAN": 0.0, "HSE06": 0.02, "DD-PBE0": 0.07, "HISS": 0.19, "HSE06, relaxed": 0.03}, "barrier_eV": {"r²SCAN": 1.32, "HSE06": 1.46, "DD-PBE0": 1.56, "HISS": 1.74, "HSE06, relaxed": 1.45}, "barrier's_range_across_methods": {"eV": 0.42, "percent_of_their_mean": 28}, "zero-point_change_eV": -0.09, "rates": {"100 °C": {"prefactor_THz": 250.0, "log10_of_the_rate_per_second": {"r²SCAN": -3.4, "HSE06": -5.3, "DD-PBE0": -6.6, "HISS": -9.1, "HSE06, relaxed": -5.1}, "range_in_decades": 5.6, "H's_rate_over_D's": 4.1}, "250 °C": {"prefactor_THz": 75.0, "log10_of_the_rate_per_second": {"r²SCAN": 1.1, "HSE06": -0.2, "DD-PBE0": -1.1, "HISS": -2.9, "HSE06, relaxed": -0.1}, "range_in_decades": 4.0, "H's_rate_over_D's": 2.3}, "400 °C": {"prefactor_THz": 46.0, "log10_of_the_rate_per_second": {"r²SCAN": 3.8, "HSE06": 2.8, "DD-PBE0": 2.0, "HISS": 0.6, "HSE06, relaxed": 2.8}, "range_in_decades": 3.1, "H's_rate_over_D's": 1.9}}}]}], "note_on_the_runs": "A run of rough relaxations has up to four, with the time of all and the steps of the longest.", "run_times": ["rough r²SCAN relaxations of a search, in our DFT code, 9 runs (168 atoms): 343 to 770 s each on 8 vCPUs (AMD EPYC).", "rough r²SCAN bands, with their saddles and descents, in our DFT code, 24 runs (168 atoms): 173 to 2,079 s each on 8 vCPUs (AMD EPYC, Intel Xeon).", "r²SCAN saddle search and single point, in our DFT code, 3 runs (168 atoms): 370 to 478 s each on 8 vCPUs (AMD EPYC).", "single points in HSE06, DD-PBE0, HISS, with the search for lower states, in our DFT code, 6 runs (168 atoms): 38 to 55 s each on one H200.", "HSE06 saddle search and single point, in our DFT code, 3 runs (168 atoms): 35 to 47 s each on one H200.", "r²SCAN relaxation and single point, in our DFT code, 3 runs (168 atoms): 265 to 334 s each on 8 vCPUs (AMD EPYC).", "HSE06 relaxation and single point, in our DFT code, 3 runs (168 atoms): 22 to 27 s each on one H200.", "the whole cell's rough r²SCAN force constants, by finite differences, in our DFT code, 3 runs (168 atoms): 166 to 194 s each on one H200.", "the whole cell's rough r²SCAN force constants, by finite differences, in our DFT code (168 atoms): 204 s on one H100.", "single point with r²SCAN, then the RPA, in our DFT code, 2 runs (168 atoms): 109 to 113 s each on one H200."]}